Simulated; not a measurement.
{"property": "energy of slip along a plane", "host": "C", "host_structure": "diamond-cubic", "slip": "slip by 1/6[1 1 -2] on (1 1 1), in the glide set", "condition": "10×10²⁰ free holes per cm³", "series": ["The slip by 1/6[1 1 -2] on (1 1 1), in the glide set in diamond-cubic C, by free carriers"], "definition": "It's the generalised stacking-fault energy: the excess over the perfect crystal, for each unit of area, as the crystal above a plane slips on that below. Its highest value is the unstable fault energy, and isn't a dislocation's Peierls barrier. On the straight path the atoms and the cell relax only along the normal. No atom relaxes along the vector, and the plane keeps its smallest cell, so a lower route may exist. The carriers have a uniform background of opposite charge in place of dopants, in the neutral crystal's lattice. The smearing weakens their binding, and a deep level can draw only on the carriers of this short cell.", "method": "r²SCAN, with plane waves and PAW, in a leaning periodic cell of 22 atoms with no vacuum, and one slip plane in its 23 Å. The learned potential PET-MAD mapped 77 shifts, up to 0.5 Å to either side of the straight path, in the unstrained neutral crystal. It found no route over 4% lower, and r²SCAN's top fell by under 2% when it was shaken and freed sideways. The plane waves faded out smoothly about a cutoff of 390 eV, with Gaussian smearing of 0.1 eV, and energies are taken to zero width. It was relaxed on 15×15×1 k-points, and its energy is on 32×32×2. The DFT code's search for lower electronic states ran on each final structure, and included magnetic ones. HSE06, PBEsol and LDA repeated the highest points and the end as single points on r²SCAN's structures, at 390, 390 and 390 eV. The structures were scaled by 0.998 for PBEsol and 0.992 for LDA, which brings the pure host to that functional's own volume. HSE06 took the coarser mesh, and its energies add r²SCAN's change from that to the finer one. There is no spin–orbit coupling, and no vibration or temperature. Neighbours are listed out to 1.88 Å, or to 1.22 times the nearest one's distance if that is more.", "known_errors": "The energy of slip hasn't been checked against measurements. Cells half as long again moved six curves' tops by 0.3% on average. A search on a wider grid, with about four times the points, found no lower unbroken path for any of 20 curves drawn at random. The effect of strain or of carriers hasn't been checked against measurements.", "geometry_r2SCAN": {"vector_in_the_printed_cells_ang": [1.259, 0.727, 0.0], "its_length_ang": 1.453, "gap_between_the_atomic_planes_ang": 0.514}, "straight_path": {"highest_energy_mJ_per_m2": {"r2SCAN": 5298, "HSE06": 5579, "PBEsol": 5084, "LDA": 5252}, "agreement": "The methods agree on the sign. They span 495, or 9% of their mean size.", "its_share_of_the_vector": 0.5, "steepest_slope_r2SCAN_GPa": 109.42, "curve_r2SCAN": {"share_of_the_vector": [0.1, 0.2, 0.3, 0.4, 0.5, 0.6, 0.7, 0.8, 0.9, 1.0], "energy_mJ_per_m2": [741, 2242, 3728, 4833, 5298, 4914, 3851, 2419, 984, 288], "restoring_stress_GPa": [88.29, 109.03, 91.68, 59.58, 2.82, -55.23, -88.5, -104.82, -83.92, 0.0], "expansion_along_the_normal_ang": [0.01, 0.04, 0.06, 0.08, 0.1, 0.1, 0.09, 0.08, 0.06, 0.06], "shortest_distance_across_the_plane_ang": ["C–C 1.49", "C–C 1.46", "C–C 1.44", "C–C 1.43", "C–C 1.43", "C–C 1.43", "C–C 1.44", "C–C 1.46", "C–C 1.49", "C–C 1.55"]}, "at_the_highest_point_r2SCAN": {"on_the_coarser_mesh_mJ_per_m2": 5251, "nearest_inequivalent_atoms": [{"element": "C", "height_ang": -4.42, "neighbours_ang": "4 C at 1.541", "bader_charge_e": 0.01}, {"element": "C", "height_ang": -3.91, "neighbours_ang": "4 C at 1.540", "bader_charge_e": 0.01}, {"element": "C", "height_ang": -2.37, "neighbours_ang": "1 C at 1.538, 3 C at 1.544", "bader_charge_e": 0.02}, {"element": "C", "height_ang": -1.84, "neighbours_ang": "1 C at 1.509, 3 C at 1.544", "bader_charge_e": 0.02}, {"element": "C", "height_ang": -0.34, "neighbours_ang": "2 C at 1.427, 1 C at 1.509", "bader_charge_e": -0.02}], "cell_ang": [[2.517, 0.0, 0.0], [1.259, 2.18, 0.0], [-0.629, -0.363, 22.707]], "atoms_ang": ["C 1.259 0.727 0.254", "C 1.259 0.727 1.796", "C 2.517 1.453 2.309", "C 2.517 1.453 3.851", "C 0.000 0.000 4.364", "C 0.000 0.000 5.905", "C 1.259 0.727 6.419", "C 1.259 0.727 7.957", "C 2.517 1.453 8.479", "C 2.517 1.453 9.988", "C 0.629 0.363 10.660", "C 0.629 0.363 12.169", "C 1.888 1.090 12.691", "C 1.888 1.090 14.229", "C 3.146 1.817 14.743", "C 3.146 1.817 16.284", "C 0.629 0.363 16.797", "C 0.629 0.363 18.339", "C 1.888 1.090 18.852", "C 1.888 1.090 20.394", "C 3.146 1.817 20.907", "C 3.146 1.817 22.448"]}}, "energy_at_the_straight_path's_end_mJ_per_m2": {"r2SCAN": 288, "HSE06": 305, "PBEsol": 242, "LDA": 261}, "perfect_crystal_r2SCAN": {"space_group": "Fd-3m (227)", "unstrained_cell_to_which_the_indices_refer": {"a_ang": 3.56, "b_ang": 3.56, "c_ang": 3.56, "alpha": 90.0, "beta": 90.0, "gamma": 90.0}, "bulk_modulus_at_fixed_shape_and_sites_GPa": 452, "unstrained_gap_eV": 4.36, "atoms": [{"element": "C", "neighbours_ang": "4 C at 1.541", "bader_charge_e": 0.01}]}, "run_times": ["r²SCAN relaxation of the perfect crystal, in the DFT code (2 atoms): 6 s on 8 vCPUs (AMD EPYC).", "a search of paths of slip on the learned potential PET-MAD (12 atoms): 22 s on 16 vCPUs (AMD EPYC).", "r²SCAN single points of the perfect crystal, in the DFT code (22 atoms): 101 s on 8 vCPUs (Intel Xeon).", "r²SCAN relaxations and single points along a slip, in the DFT code, 2 runs (22 atoms): 319 to 427 s each on 16 vCPUs (AMD EPYC 9R45, Intel Xeon).", "HSE06 single points on r²SCAN's structures, in the DFT code (22 atoms): 284 s on 16 vCPUs (AMD EPYC 9755).", "PBEsol search for the perfect crystal's volume, in the DFT code (2 atoms): 3 s on 8 vCPUs (AMD EPYC).", "PBEsol single points on r²SCAN's structures, in the DFT code (22 atoms): 86 s on 16 vCPUs (Intel Xeon 6975P-C).", "LDA search for the perfect crystal's volume, in the DFT code (2 atoms): 3 s on 8 vCPUs (AMD EPYC).", "LDA single points on r²SCAN's structures, in the DFT code (22 atoms): 82 s on 16 vCPUs (Intel Xeon 6975P-C)."]}